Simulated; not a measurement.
{"material": "R-3m AgScO₂(01-12) on Imma Ca₃GeO(121)", "family": "junctions of semiconductors and insulators", "design": {"substrate": "Ca3GeO", "film": "AgScO2", "fit": 1}, "method": "One abrupt interface between two stoichiometric slabs in vacuum, at 0 K, with the film strained to the substrate. Indices are on the axes of each space group's standard setting. Each crystal was relaxed beforehand in r²SCAN+rVV10 in VASP. The learned potential PET-MAD ranked its faces and endings, and with D3 chose the arrangement, and but for magnetic metals and some other magnets set the film's thinning and inner displacements and each slab's far face, which DFT holds as they are. r²SCAN+rVV10 in our DFT code (PAW, 480 eV, dipole correction) relaxed up to 6 Å on each side of the interface, and the same atoms of each slab alone, for up to three pairs of endings. The values are those of the pair with the highest work of separation less the cost of its two cuts, which is the potential's less what the bare slabs gain in DFT. Band edges are those of the unstrained bulk crystals in HSE06, plus any spin–orbit shift from r²SCAN in VASP, lined up by the atoms' potentials in each slab's middle, and followed to the interface along any field there.", "check_against_measurements": {"summary": "The valence offsets were compared with published measurements on 103 pairs, whatever face was measured, and the conduction offsets on 40, many of them derived from measured gaps. They were 0.91 and 0.93 eV off (root mean square). Half of the valence offsets were within 0.38 eV, but 19 missed by over 1 eV, and the worst by 3.9 eV. Sorted afterwards, those with a face that is said to be made neutral by a partly filled plane, or with a warning of a field, did no better than predicting no change, and those with a gap of over 6 eV were about 1.2 eV off. The work and the dipole are unchecked. About a fifth of the library was added after this comparison: most of its magnets, ordered alloys and semimetals, every crystal of over 24 atoms, and those with Pr, Nd or a noble gas.", "properties": {"valence offset": {"bar": "missed, with a mean error in a change of 0.92 eV, against a bar of 0.35 and 1.76 for predicting no change", "least_change_taken_as_resolved": "0.95 eV"}, "conduction offset": {"bar": "missed, with a mean error in a change of 0.70 eV, against a bar of 0.35 and 1.42 for predicting no change", "least_change_taken_as_resolved": "0.95 eV"}}}, "known_limit": "Our DFT code often warns that a k-mesh, which is shifted off Γ, lacks the crystal's symmetry. For 107 bulk crystals with that warning, the HSE06 gaps were within 0.1 eV of VASP's. Its effect on the slabs is untested.", "warnings": ["Nothing tests how far the two crystals would react in time, or whether this interface could be grown. Other faces, endings or oxygen contents can give very different values."], "caution": "Some of these results are doubtful; see the notes after them.", "substrate": {"formula": "Ca3GeO", "space_group": "Imma", "lattice_lengths_A": [6.639, 9.387, 6.67], "face": "(121)", "cells_in_the_ending": 1, "outer_planes_before_relaxing": "Ca₂, Ca₂Ge₂O₂ at 1.5 Å (the cut goes through a plane of Ca₄, and leaves it partly filled, with Ca₂)", "on_the_relaxed_bare_face": "each element's outermost atom lies at a depth of 0.0 Å for Ca, 1.2 Å for O and 1.4 Å for Ge", "hse06_gap_eV": 0.61, "r2scan_rvv10_gap_without_spin_orbit_coupling_eV": 0.4, "spin_orbit_coupling_included": true, "bare_ionisation_energy_eV": 1.87, "bare_electron_affinity_eV": 1.26}, "film": {"formula": "AgScO2", "space_group": "R-3m", "lattice_lengths_A": [3.199, 3.199, 18.572], "face": "(01-12)", "cells_in_the_ending": 1, "outer_planes_before_relaxing": "O, AgSc at 0.6 Å, O at 1.2 Å, O at 2.7 Å", "on_the_relaxed_bare_face": "each element's outermost atom lies at a depth of 0.0 Å for O, 0.5 Å for Ag and 0.5 Å for Sc", "note": "The lattice lengths are the unstrained crystal's, and the bare levels the strained film's.", "hse06_gap_eV": 3.52, "r2scan_rvv10_gap_without_spin_orbit_coupling_eV": 2.52, "spin_orbit_coupling_included": true, "bare_ionisation_energy_eV": 5.98, "bare_electron_affinity_eV": 2.46}, "fit": "3 cells of AgScO₂(01-12) on 1 of Ca₃GeO(121), with [01-1-1] along [1-11], in 62.5 Å² and 154 atoms; the film is strained by +2.9% and −1.9% in the plane and −0.6% along its normal", "values": {"valence_offset_eV": -3.29, "conduction_offset_eV": -0.38, "work_of_separation_J_per_m2": 1.65, "shortest_distance_across_A": 2.24, "interface_dipole_eV": 0.82, "alignment": "staggered (type II), with the lower conduction edge in AgScO₂ and the higher valence edge in Ca₃GeO"}, "standard_errors": {"valence_offset_eV": 0.2, "conduction_offset_eV": 0.2, "interface_dipole_eV": 0.2}, "definitions": {"valence_offset_eV": "The film's valence edge less the substrate's.", "conduction_offset_eV": "The film's conduction edge less the substrate's.", "work_of_separation_J_per_m2": "The energy to part the interface into two relaxed slabs, with the film still strained.", "shortest_distance_across_A": "The shortest distance between an atom of the substrate and one of the film.", "interface_dipole_eV": "How far joining raises the film's levels against the substrate's, from where a common vacuum level puts them.", "standard_errors": "Rough allowances for tied endings, a field in a slab, charge in r²SCAN's bands or a semimetal's gap on the k-mesh. They aren't statistical, and leave out the method's own error."}, "search": ["the learned potential PET-MAD, with D3's dispersion, relaxed 32 placings of 2 pairs of endings, and has a work of separation of 1.91 J/m² for this one", "Ca₃GeO ends, before relaxing and in one cell of its face, in Ca₂, Ca₂Ge₂O₂ at 1.5 Å (the cut goes through a plane of Ca₄, and leaves it partly filled, with Ca₂)", "AgScO₂ ends, before relaxing and in one cell of its face, in O, AgSc at 0.6 Å, O at 1.2 Å, O at 2.7 Å"], "other_endings": ["in the same DFT with Ca₃GeO ending in Ca₂, Ca₂Ge₂O₂ at 1.8 Å (the cut goes through a plane of Ca₄, and leaves it partly filled, with Ca₂), which ranks 0.06 J/m² behind: valence offset −3.29 eV, conduction offset −0.38 eV, dipole +0.74 eV and work of separation 1.68 J/m², with a bare ionisation energy of 1.95 eV for Ca₃GeO and O–Ca nearest across (its joined cell's furthest atom, of Ca, moved 3.23 Å; less sure, for charge in r²SCAN's own bands, a rearranged joined cell, a rearranged bare slab and the start of a reaction or of mixing)"], "bonding": "shortest distance across 2.24 Å (O–Ca, the film's atom first); contacts within 1.17 times their covalent radii and 0.7 Å of both atoms' shortest: O–Ca 8.0 per nm² at 2.24–2.44 Å, Ag–Ge 3.2 per nm² at 2.48 Å, Ag–Ca 1.6 per nm² at 2.90 Å", "structure": {"cell_A": [[6.646, 0.0, 0.0], [-0.031, 9.411, 0.0], [0.0, 0.0, 56.0]], "symbols": "Ca Ca Ca Ge O O Ge Ca Ca Ca Ca Ca Ca Ge O O Ge Ca Ca Ca Ca Ca Ca Ge O O Ge Ca Ca Ca Ca Ca Ca Ge O O Ge Ca Ca Ca Ca Ca Ca Ge O O Ge Ca Ca Ca Ca Ca Ca Ge O O Ge Ca Ca Ca Ca Ca Ca Ge O O Ge Ca Ca Ca O Ag Sc O O Ag Sc O O Ag Sc O O Ag Sc O O Ag Sc O O Ag Sc O O Ag Sc O O Ag Sc O O Ag Sc O O Ag Sc O O Ag Sc O O Ag Sc O O Ag Sc O O Ag Sc O O Ag Sc O O Ag Sc O O Ag Sc O O Ag Sc O O Ag Sc O O Ag Sc O O Ag Sc O", "substrate_atoms": 70, "positions_from_the_learned_potential_A": [[4.38, 9.37, 7.59], [2.3, 4.64, 7.59], [6.58, 6.98, 8.73], [3.36, 6.98, 8.96], [0.32, 4.64, 8.78], [6.35, 9.33, 8.77], [3.34, 2.27, 8.94], [0.11, 2.27, 8.81], [4.92, 4.6, 10.21], [1.77, 9.24, 10.21], [1.56, 4.78, 10.7], [5.13, 9.37, 10.7], [3.22, 2.29, 12.02], [0.04, 2.29, 12.12], [3.3, 9.36, 12.14], [3.38, 4.64, 12.14], [0.02, 7.01, 12.12], [3.47, 7.0, 12.21], [1.52, 9.36, 13.63], [5.15, 4.45, 13.63], [4.88, 0.15, 13.91], [1.83, 4.66, 13.92], [6.51, 7.01, 15.29], [3.34, 7.01, 15.43], [0.02, 4.66, 15.43], [0.0, 9.37, 15.43], [3.35, 2.32, 15.44], [0.17, 2.31, 15.58], [4.85, 4.67, 16.95], [1.8, 9.17, 16.95], [1.53, 4.87, 17.24], [5.13, 9.37, 17.24], [3.2, 2.32, 18.61], [0.02, 2.31, 18.75], [3.32, 9.38, 18.76], [3.33, 4.67, 18.76], [-0.0, 7.03, 18.76], [3.47, 7.03, 18.9], [1.51, 9.38, 20.27], [5.13, 4.48, 20.27], [4.86, 0.17, 20.56], [1.81, 4.68, 20.56], [6.5, 7.04, 21.93], [3.32, 7.03, 22.07], [0.0, 4.68, 22.08], [-0.01, 9.39, 22.08], [3.33, 2.34, 22.08], [0.15, 2.33, 22.22], [4.84, 4.69, 23.59], [1.79, 9.19, 23.6], [1.52, 4.89, 23.88], [5.11, 9.4, 23.89], [3.27, 2.34, 25.33], [6.62, 2.38, 25.32], [3.3, 9.39, 25.36], [3.28, 4.71, 25.38], [6.62, 7.06, 25.3], [3.47, 7.05, 25.51], [1.4, 9.39, 26.86], [4.86, 4.61, 27.29], [4.76, 0.08, 27.37], [1.46, 4.7, 26.95], [6.4, 7.12, 28.98], [3.15, 7.06, 28.47], [0.05, 4.7, 28.71], [-0.01, 9.41, 28.57], [3.1, 2.36, 28.46], [6.53, 2.28, 29.04], [1.98, 4.74, 29.98], [1.68, 9.37, 30.2], [6.04, 4.63, 48.41], [4.03, 4.64, 47.92], [0.53, 3.07, 47.89], [1.96, 4.64, 47.53], [0.4, 3.07, 45.86], [5.02, 3.07, 45.34], [1.74, 4.64, 45.43], [3.0, 3.08, 44.86], [1.32, 4.63, 43.35], [5.93, 4.66, 42.78], [2.62, 3.09, 42.78], [3.89, 4.68, 42.22], [2.14, 3.06, 40.71], [0.11, 3.09, 40.15], [3.43, 4.66, 40.15], [4.71, 3.11, 39.58], [2.96, 1.49, 38.08], [0.92, 4.66, 37.51], [4.25, 3.09, 37.51], [5.52, 4.68, 36.94], [3.9, 3.13, 35.38], [1.85, 3.06, 35.07], [5.24, 4.67, 34.93], [6.52, 3.04, 34.41], [4.78, 1.63, 32.77], [3.83, 2.15, 30.83], [6.32, 3.07, 32.43], [0.92, 4.67, 31.93], [6.03, 7.77, 48.41], [4.02, 7.78, 47.92], [0.52, 6.21, 47.89], [1.95, 7.78, 47.53], [0.39, 6.21, 45.86], [5.01, 6.21, 45.34], [1.73, 7.78, 45.43], [2.99, 6.22, 44.86], [1.31, 7.77, 43.35], [5.92, 7.79, 42.78], [2.61, 6.22, 42.78], [3.88, 7.81, 42.22], [2.13, 6.2, 40.71], [0.1, 6.22, 40.15], [3.42, 7.79, 40.15], [4.7, 6.25, 39.58], [2.95, 4.63, 38.08], [0.91, 7.79, 37.51], [4.24, 6.22, 37.51], [5.51, 7.81, 36.94], [3.89, 6.19, 35.39], [1.84, 6.25, 35.07], [5.07, 7.81, 34.87], [6.51, 6.3, 34.41], [5.02, 4.66, 32.76], [2.89, 4.65, 32.82], [6.31, 6.27, 32.42], [0.28, 7.81, 31.19], [6.05, 1.5, 48.41], [4.04, 1.5, 47.92], [0.51, 9.35, 47.89], [1.97, 1.51, 47.53], [0.38, 9.34, 45.86], [5.0, 9.34, 45.34], [1.75, 1.51, 45.43], [2.98, 9.35, 44.86], [1.33, 1.49, 43.35], [5.94, 1.52, 42.78], [2.6, 9.36, 42.78], [3.9, 1.54, 42.22], [2.12, 9.34, 40.71], [0.09, 9.36, 40.15], [3.44, 1.52, 40.15], [4.69, 9.38, 39.58], [2.94, 7.77, 38.08], [0.93, 1.52, 37.51], [4.22, 9.36, 37.51], [5.53, 1.54, 36.94], [3.81, 9.37, 35.4], [1.71, 9.37, 35.01], [5.09, 1.52, 34.87], [6.38, 9.38, 34.18], [4.76, 7.7, 32.78], [3.82, 7.24, 30.85], [5.86, 9.38, 32.23], [0.34, 1.52, 31.24]], "relaxed_positions_A": [[4.38, 9.37, 7.59], [2.3, 4.64, 7.59], [6.58, 6.98, 8.73], [3.36, 6.98, 8.96], [0.32, 4.64, 8.78], [6.35, 9.33, 8.77], [3.34, 2.27, 8.94], [0.11, 2.27, 8.81], [4.92, 4.6, 10.21], [1.77, 9.24, 10.21], [1.56, 4.78, 10.7], [5.13, 9.37, 10.7], [3.22, 2.29, 12.02], [0.04, 2.29, 12.12], [3.3, 9.36, 12.14], [3.38, 4.64, 12.14], [0.02, 7.01, 12.12], [3.47, 7.0, 12.21], [1.52, 9.36, 13.63], [5.15, 4.45, 13.63], [4.88, 0.15, 13.91], [1.83, 4.66, 13.92], [6.51, 7.01, 15.29], [3.34, 7.01, 15.43], [0.02, 4.66, 15.43], [0.0, 9.37, 15.43], [3.35, 2.32, 15.44], [0.17, 2.31, 15.58], [4.85, 4.67, 16.95], [1.8, 9.17, 16.95], [1.53, 4.87, 17.24], [5.13, 9.37, 17.24], [3.2, 2.32, 18.61], [0.02, 2.31, 18.75], [3.32, 9.38, 18.76], [3.33, 4.67, 18.76], [-0.0, 7.03, 18.76], [3.47, 7.03, 18.9], [1.51, 9.38, 20.27], [5.13, 4.48, 20.27], [4.86, 0.17, 20.56], [1.81, 4.68, 20.56], [6.5, 7.04, 21.93], [3.32, 7.03, 22.07], [0.0, 4.68, 22.08], [-0.01, 9.39, 22.08], [3.33, 2.34, 22.08], [0.15, 2.33, 22.22], [4.84, 4.69, 23.59], [1.79, 9.19, 23.6], [1.52, 4.89, 23.88], [5.11, 9.4, 23.89], [3.27, 2.34, 25.3], [6.6, 2.38, 25.37], [3.3, 9.39, 25.39], [3.28, 4.7, 25.4], [6.6, 7.05, 25.36], [3.45, 7.04, 25.48], [1.4, 9.4, 26.85], [4.88, 4.62, 27.24], [4.79, 0.06, 27.31], [1.45, 4.69, 26.94], [6.42, 7.11, 28.94], [3.13, 7.06, 28.5], [0.05, 4.7, 28.71], [-0.0, 9.4, 28.58], [3.1, 2.35, 28.5], [6.5, 2.28, 28.99], [1.95, 4.72, 29.95], [1.66, 9.38, 30.2], [6.11, 4.63, 48.42], [4.1, 4.64, 47.92], [0.6, 3.07, 47.89], [2.03, 4.64, 47.54], [0.47, 3.07, 45.87], [5.09, 3.07, 45.35], [1.81, 4.64, 45.43], [3.07, 3.08, 44.87], [1.39, 4.63, 43.36], [6.0, 4.66, 42.79], [2.68, 3.09, 42.79], [3.96, 4.68, 42.22], [2.21, 3.06, 40.72], [0.18, 3.09, 40.15], [3.49, 4.66, 40.15], [4.78, 3.11, 39.58], [3.03, 1.49, 38.08], [0.99, 4.66, 37.51], [4.31, 3.09, 37.51], [5.59, 4.68, 36.95], [3.92, 3.13, 35.43], [1.88, 3.08, 35.02], [5.25, 4.67, 34.91], [6.54, 3.05, 34.41], [4.76, 1.62, 32.83], [3.8, 2.19, 30.87], [6.29, 3.06, 32.4], [0.89, 4.67, 31.93], [6.1, 7.77, 48.42], [4.09, 7.78, 47.92], [0.59, 6.21, 47.89], [2.02, 7.78, 47.54], [0.46, 6.21, 45.87], [5.08, 6.21, 45.35], [1.8, 7.78, 45.43], [3.06, 6.22, 44.87], [1.38, 7.77, 43.36], [5.99, 7.79, 42.79], [2.67, 6.22, 42.79], [3.95, 7.81, 42.22], [2.2, 6.2, 40.72], [0.17, 6.22, 40.15], [3.48, 7.79, 40.15], [4.77, 6.25, 39.58], [3.02, 4.63, 38.08], [0.97, 7.79, 37.51], [4.3, 6.22, 37.51], [5.58, 7.81, 36.95], [3.91, 6.2, 35.43], [1.88, 6.25, 35.01], [5.1, 7.81, 34.86], [6.53, 6.29, 34.4], [4.99, 4.67, 32.8], [2.89, 4.65, 32.7], [6.28, 6.27, 32.39], [0.26, 7.83, 31.22], [6.12, 1.5, 48.42], [4.11, 1.5, 47.92], [0.58, 9.35, 47.89], [2.04, 1.51, 47.54], [0.44, 9.34, 45.87], [5.07, 9.34, 45.35], [1.82, 1.51, 45.43], [3.05, 9.35, 44.87], [1.4, 1.49, 43.36], [6.01, 1.52, 42.79], [2.66, 9.36, 42.79], [3.97, 1.54, 42.22], [2.19, 9.34, 40.72], [0.15, 9.36, 40.15], [3.51, 1.52, 40.15], [4.76, 9.38, 39.58], [3.01, 7.77, 38.08], [1.0, 1.52, 37.51], [4.29, 9.36, 37.51], [5.6, 1.54, 36.95], [3.83, 9.37, 35.44], [1.76, 9.37, 34.94], [5.12, 1.52, 34.86], [6.41, 9.38, 34.2], [4.74, 7.71, 32.83], [3.79, 7.19, 30.89], [5.83, 9.38, 32.21], [0.3, 1.51, 31.24]], "largest_force_eV_per_A": 0.03}, "notes_on_the_results": {"warnings": ["Ca₃GeO's bare levels, and so the dipole, are those of its partly filled plane, and may be far from a real surface's. So may the line-up, where the crystals hardly bond.", "In r²SCAN's narrower gaps the two crystals' bands overlap, so charge that passes between them may make the offsets too small.", "The joined cell has rearranged, moving an atom of Ca in Ca₃GeO by 2.9 Å and an atom of Ag in AgScO₂ by 1.9 Å, and another search could end elsewhere.", "The crystals have begun to react or mix, and the values include that. These atoms have lost at least half of their shortest bonds to their own crystal, and are bonded to the other: 2 Ag of AgScO₂ (from O to Ge)."]}, "run_times": ["structure search with the learned potential PET-MAD and D3 (154 atoms): 403 s on 16 vCPUs (AMD EPYC).", "r²SCAN+rVV10 potentials and edges of a bulk crystal in our DFT code, 2 runs (4 to 10 atoms): 5 to 11 s each on 16 vCPUs (AMD EPYC).", "HSE06 band edges of a bulk crystal in our DFT code, 2 runs (4 to 10 atoms): 8 to 9 s each on 16 vCPUs (AMD EPYC).", "r²SCAN+rVV10 relaxation of a slab in our DFT code, 3 runs (84 to 154 atoms): 154 to 948 s each on 16 vCPUs (AMD EPYC, Intel Xeon).", "r²SCAN+rVV10 single point of a slab in our DFT code, 3 runs (84 to 154 atoms): 60 to 372 s each on 16 vCPUs (AMD EPYC).", "r²SCAN+rVV10 relaxation of a slab in our DFT code, 2 runs (70 atoms): 340 to 345 s each on 16 vCPUs (AMD EPYC).", "r²SCAN+rVV10 single point of a slab in our DFT code, 2 runs (70 atoms): 161 to 236 s each on 16 vCPUs (AMD EPYC)."]}